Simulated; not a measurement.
{"subject": "Diffusion of C along the Σ5 (310)[001] symmetric tilt boundary of Rh (fcc)", "series": ["Solutes and the host's own atoms diffusing along the Σ5 (310)[001] symmetric tilt boundary of Rh (fcc), in which the moving element changes", "Diffusion of C along grain boundaries of Rh (fcc), in which the boundary changes", "Diffusion of C along the Σ5 (310)[001] symmetric tilt boundary of metals, in which the host changes"], "method": "Plane-wave PAW r²SCAN, at a cutoff of 450 eV, with no spin–orbit coupling, zero-point energy, tunnelling or entropy. The periodic cell has 152 sites and one defect, 9.7 Å from its images. Its size is fixed, as are the atoms at its second boundary, 11.8 Å away. The perfect crystal's cell has 108 sites, and meshes that are about as dense. A learned potential proposed the defect's forms and the hops between them, some of several atoms at once, within about 4.5 Å of the boundary. An optimiser of ours then relaxed on r²SCAN's forces the forms that might be lowest, and the forms and saddles of the lowest routes, aiming at 0.03 eV/Å, on 4 k-points and with a Gaussian smearing of 0.25 eV. Those runs had no spin. Hops in which atoms pass from site to site in a ring round the cell were left out. Each relaxed hop was traced from end to end, in steps that move no atom by more than about 1 Å, so a short one may have no points but its ends and its top. No frequencies were calculated. Each energy is a single point on 28 k-points, with a search for lower electronic states, extrapolated from a smearing of 0.15 eV. There the program solves a few k-points and interpolates to the rest, and the search's trials take a coarser mesh. The other methods are such single points on r²SCAN's deciding structures, on 28 k-points, scaled to their own volume of Rh: PBEsol (390 eV, lengths × 0.9943) and RPBE (390 eV, lengths × 1.0142). Lengths, charges and moments are r²SCAN's. A route is a chain of hops that carries C on without end, at least partly along the named direction, and its migration barrier is its highest point over that defect's lowest form. Each activation energy counts from the lowest state in its own cell, so where the boundary binds the mover it can have a higher one than the crystal and still carry more. An activation energy adds the cost of forming that defect from the lowest state of C in the same cell, with the host's atoms taken from or given to the perfect crystal. C was made to travel only as an interstitial.", "known_errors": "In random cases without a gap, a second search, twice as hard and on another potential, changed the easiest direction's value by 0.03 eV on average (2% of the mean value), and by over 0.1 eV in 4 of 32, and the other direction's by 0.02 eV on average (1% of the mean value), and by over 0.1 eV in 3 of 32. In tests, mostly of metals' grain boundaries, a new search in a cell of about twice the area changed the easiest direction's value by 0.15 eV on average (8% of the mean value), and by over 0.1 eV in 7 of 12, and the other direction's by 0.13 eV on average (6% of the mean value), and by over 0.1 eV in 3 of 11. One ordered boundary or interface at 0 K isn't a real one, which is more disordered and has many routes.", "lab_check": "This sort missed its lab check, of activation energies in metals. Differences between guests in one metal were off by 0.41 eV, or 148% of their measured size. Differences between metals' self-diffusion were off by 0.50 eV, or 54% of their measured size. Most guests' measurements are of the triple product, which includes segregation, and were compared with the route's top over the guest in the perfect crystal. The median of three of our higher-energy boundaries stood for a polycrystal. Each was taken in its easiest direction, though a real polycrystal needs the harder ones too.", "clean_boundary": {"method": "r²SCAN", "crystal": "fcc", "sigma": 5, "disorientation_deg": 36.87, "energy_J_m2": 1.458, "excess_volume_A": 0.35, "work_of_separation_J_m2": 4.14, "roomiest_hole_radius_A": 2.08, "roomiest_hole_radius_in_the_bulk_A": 1.9, "repeat_in_coincidence_cells": 1, "found_by": "A search of 3,467 trials on interatomic potentials, ranked by the learned PET-MAD, varied the grains' slide, the boundary's number of atoms and its repeat, at the crystal's composition. r²SCAN relaxed the lowest candidates, and this is the lowest of those that ended soundly, or the simplest that ties with it."}, "in_the_perfect_crystal": [{"defect": "C on a site", "searched": {"PET-MAD": {"starts": 5, "forms": 1}, "r²SCAN": {"forms": 1}}, "forms": [{"form": "A", "C": {"neighbours_A": {"Rh": [1.96, 1.96, 1.96, 1.96, 2.0]}, "next_atom_beyond_those_A": 3.29, "Voronoi_volume_A3": 10.8, "from_the_nearest_Rh_site_A": 1.86, "Bader_charge_e": -0.52}, "over_the_lowest_form_eV": {"r²SCAN": 0.0}}], "lowest_form_over_the_lowest_state_of_C_here_eV": {"r²SCAN": 1.31, "PBEsol": 1.56, "RPBE": 1.27}}, {"defect": "C as an interstitial", "searched": {"PET-MAD": {"starts": 23, "forms": 2, "paths": 8}, "r²SCAN": {"forms": 2, "paths": 1}}, "forms": [{"form": "A", "C": {"neighbours_A": {"Rh": [2.0, 2.0, 2.0, 2.0, 2.0, 2.0]}, "next_atom_beyond_those_A": 3.34, "Voronoi_volume_A3": 8.0, "Bader_charge_e": -0.59}, "over_the_lowest_form_eV": {"r²SCAN": 0.0}}, {"form": "B", "C": {"neighbours_A": {"Rh": [1.86, 1.86, 1.86, 1.86]}, "next_atom_beyond_those_A": 3.18, "Voronoi_volume_A3": 9.7, "Bader_charge_e": -0.39}, "over_the_lowest_form_eV": {"r²SCAN": 1.24}}], "lowest_form_over_the_lowest_state_of_C_here_eV": {"r²SCAN": 0.0, "PBEsol": 0.0, "RPBE": 0.0}, "main_hops": [{"hop": 1, "between_forms": ["A", "B"], "atoms_that_move_A": [["C", 1.64]], "C_at_the_top": {"neighbours_A": {"Rh": [1.82, 1.82, 1.82]}, "next_atom_beyond_those_A": 2.25, "Voronoi_volume_A3": 9.2, "Bader_charge_e": -0.42}, "top_over_its_two_ends_eV": {"r²SCAN": [1.61, 0.37]}, "top_over_the_lowest_form_eV": {"r²SCAN": 1.61}}], "lowest_route_in_any_direction": {"hops_in_a_repeat": 2, "repeat_A": 2.69, "highest_hop": 1, "migration_barrier_eV": {"r²SCAN": 1.61, "PBEsol": 1.82, "RPBE": 1.54}}}], "at_the_boundary": [{"defect": "C on a site", "searched": {"PET-MAD": {"starts": 23, "forms": 14}, "r²SCAN": {"forms": 5}}, "forms": [{"form": "A", "C": {"height_A": 0.23, "neighbours_A": {"Rh": [1.94, 1.95, 1.96, 2.05]}, "next_atom_beyond_those_A": 2.71, "Voronoi_volume_A3": 11.8, "from_the_nearest_Rh_site_A": 1.26, "Bader_charge_e": -0.44}, "over_the_lowest_form_eV": {"r²SCAN": 0.0}}, {"form": "B", "C": {"height_A": 1.56, "neighbours_A": {"Rh": [1.94, 1.97, 1.99, 2.01]}, "next_atom_beyond_those_A": 2.93, "Voronoi_volume_A3": 12.1, "from_the_nearest_Rh_site_A": 1.4, "Bader_charge_e": -0.43}, "over_the_lowest_form_eV": {"r²SCAN": 0.0}}, {"form": "C", "C": {"height_A": 1.38, "neighbours_A": {"Rh": [1.91, 2.05, 2.05, 2.06, 2.08]}, "next_atom_beyond_those_A": 2.87, "Voronoi_volume_A3": 9.9, "from_the_nearest_Rh_site_A": 0.82, "Bader_charge_e": -0.51}, "host_atoms_well_off_their_sites": 1, "over_the_lowest_form_eV": {"r²SCAN": 0.1}}]}, {"defect": "C as an interstitial", "searched": {"PET-MAD": {"starts": 69, "forms": 18, "paths": 200}, "r²SCAN": {"forms": 5, "paths": 7, "further_tops_looked_at": 11}}, "forms": [{"form": "A", "C": {"height_A": 0.51, "neighbours_A": {"Rh": [1.96, 1.98, 1.99, 1.99, 1.99]}, "next_atom_beyond_those_A": 3.09, "Voronoi_volume_A3": 9.8, "Bader_charge_e": -0.52}, "over_the_lowest_form_eV": {"r²SCAN": 0.0}}, {"form": "B", "C": {"height_A": 0.96, "neighbours_A": {"Rh": [2.0, 2.0, 2.01, 2.03, 2.05, 2.07]}, "next_atom_beyond_those_A": 2.97, "Voronoi_volume_A3": 8.5, "Bader_charge_e": -0.61}, "over_the_lowest_form_eV": {"r²SCAN": 0.11}}, {"form": "C", "C": {"height_A": 0.88, "neighbours_A": {"Rh": [1.98, 2.03, 2.09, 2.1, 2.1]}, "next_atom_beyond_those_A": 2.66, "Voronoi_volume_A3": 9.4, "Bader_charge_e": -0.54}, "over_the_lowest_form_eV": {"r²SCAN": 0.29}}, {"form": "D", "C": {"height_A": 0.25, "neighbours_A": {"Rh": [1.92, 1.95, 2.0, 2.0, 2.15]}, "next_atom_beyond_those_A": 2.56, "Voronoi_volume_A3": 9.1, "Bader_charge_e": -0.55}, "over_the_lowest_form_eV": {"r²SCAN": 0.48}}, {"form": "E", "C": {"height_A": 0.7, "neighbours_A": {"Rh": [1.89, 1.95, 1.96, 1.99]}, "next_atom_beyond_those_A": 2.48, "Voronoi_volume_A3": 9.9, "Bader_charge_e": -0.49}, "over_the_lowest_form_eV": {"r²SCAN": 0.67}}], "lowest_form_over_the_lowest_state_of_C_here_eV": {"r²SCAN": 0.0, "PBEsol": 0.0, "RPBE": 0.0}, "main_hops": [{"hop": 1, "between_forms": ["A", "C"], "atoms_that_move_A": [["C", 1.63]], "C_at_the_top": {"height_A": 0.15, "neighbours_A": {"Rh": [1.91, 1.91, 1.97, 2.27, 2.3]}, "next_atom_beyond_those_A": 2.71, "Voronoi_volume_A3": 9.9, "Bader_charge_e": -0.52}, "top_over_its_two_ends_eV": {"r²SCAN": [0.56, 0.28]}, "top_over_the_lowest_form_eV": {"r²SCAN": 0.56}}, {"hop": 2, "between_forms": ["C", "E"], "atoms_that_move_A": [["C", 0.89]], "C_at_the_top": {"height_A": 0.73, "neighbours_A": {"Rh": [1.91, 1.95, 1.98, 2.14]}, "next_atom_beyond_those_A": 2.44, "Voronoi_volume_A3": 9.8, "Bader_charge_e": -0.52}, "top_over_its_two_ends_eV": {"r²SCAN": [0.4, 0.02]}, "top_over_the_lowest_form_eV": {"r²SCAN": 0.69}}, {"hop": 3, "between_forms": ["D", "E"], "atoms_that_move_A": [["C", 1.6]], "C_at_the_top": {"height_A": 0.41, "neighbours_A": {"Rh": [1.89, 1.91, 1.95, 2.06, 2.35]}, "next_atom_beyond_those_A": 2.84, "Voronoi_volume_A3": 10.1, "Bader_charge_e": -0.51}, "top_over_its_two_ends_eV": {"r²SCAN": [0.28, 0.08]}, "top_over_the_lowest_form_eV": {"r²SCAN": 0.76}}, {"hop": 4, "between_forms": ["A", "E"], "atoms_that_move_A": [["C", 1.65]], "C_at_the_top": {"height_A": 0.65, "neighbours_A": {"Rh": [1.85, 1.87, 1.93, 2.34, 2.36]}, "next_atom_beyond_those_A": 2.86, "Voronoi_volume_A3": 10.3, "Bader_charge_e": -0.47}, "top_over_its_two_ends_eV": {"r²SCAN": [0.94, 0.27]}, "top_over_the_lowest_form_eV": {"r²SCAN": 0.94}}], "lowest_route_along_[001]": {"hops_in_a_repeat": 4, "repeat_A": {"[001]": 3.8, "[1-30]": 0.0}, "highest_hop": 3, "migration_barrier_eV": {"r²SCAN": 0.76, "PBEsol": 0.76, "RPBE": 0.71}}, "lowest_route_along_[1-30]": {"hops_in_a_repeat": 6, "repeat_A": {"[001]": 0.0, "[1-30]": 6.01}, "highest_hop": 4, "migration_barrier_eV": {"r²SCAN": 0.94, "PBEsol": 0.97, "RPBE": 0.88}}}], "result": {"in the perfect crystal": {"carried_in_r²SCAN_by": "C as an interstitial", "activation_energy_eV": {"r²SCAN": 1.61, "PBEsol": 1.82, "RPBE": 1.54}}, "along [001]": {"carried_in_r²SCAN_by": "C as an interstitial", "activation_energy_eV": {"r²SCAN": 0.76, "PBEsol": 0.76, "RPBE": 0.71}}, "along [1-30]": {"carried_in_r²SCAN_by": "C as an interstitial", "activation_energy_eV": {"r²SCAN": 0.94, "PBEsol": 0.97, "RPBE": 0.88}}, "segregation_energy_eV_negative_if_bound": {"r²SCAN": -0.86, "PBEsol": -0.82, "RPBE": -0.7}, "easiest_top_over_the_lowest_state_in_the_perfect_crystal_eV": {"r²SCAN": -0.11, "PBEsol": -0.06, "RPBE": 0.01}, "easiest_direction_less_the_perfect_crystal_eV": {"r²SCAN": -0.86, "PBEsol": -1.06, "RPBE": -0.83}, "agreement": "The methods agree on the sign. In r²SCAN, PBEsol and RPBE the activation energy is lower along the boundary. They span 0.23 eV, or 22% of the largest.", "with_the_segregation_energy_counted": {"about": "That difference plus the segregation energy is the change in the activation energy of the flux of C, while it's dilute and in equilibrium with the perfect crystal. A strongly bound one soon fills its sites, and then gains less.", "easiest_direction_less_the_perfect_crystal_eV": {"r²SCAN": -1.72, "PBEsol": -1.88, "RPBE": -1.53}, "agreement": "The methods agree on the sign. In r²SCAN, PBEsol and RPBE that flux has a lower activation energy along the boundary. They span 0.35 eV, or 19% of the largest."}, "log10_rates": {"about": "The common logarithm of (kT/h) exp(−E/kT), per second, with that activation energy as E. The prefactor is assumed, and entropies and correlation are left out, so it may be off by a few powers of ten.", "at_100_C": {"easiest direction": {"r²SCAN": 2.6, "PBEsol": 2.6, "RPBE": 3.3, "spread": 0.7}, "perfect crystal": {"r²SCAN": -8.9, "PBEsol": -11.7, "RPBE": -7.9, "spread": 3.8}}, "at_400_C": {"easiest direction": {"r²SCAN": 7.5, "PBEsol": 7.5, "RPBE": 7.8, "spread": 0.3}, "perfect crystal": {"r²SCAN": 1.1, "PBEsol": -0.5, "RPBE": 1.6, "spread": 2.1}}}}, "structures": {"of": "C as an interstitial, at the boundary, relaxed in r²SCAN", "cell_A": [[7.6012, 6.0093, 0.0], [-7.6012, 6.0093, 0.0], [0.0, 0.0, 23.541]], "boundary_at_z_A": 11.77, "symbols": "Rh Rh Rh Rh Rh Rh Rh Rh Rh Rh Rh Rh Rh Rh Rh Rh Rh Rh Rh Rh Rh Rh Rh Rh Rh Rh Rh Rh Rh Rh Rh Rh Rh Rh Rh Rh Rh Rh Rh Rh Rh Rh Rh Rh Rh Rh Rh Rh Rh Rh Rh Rh Rh Rh Rh Rh Rh Rh Rh Rh Rh Rh Rh Rh Rh Rh Rh Rh Rh Rh Rh Rh Rh Rh Rh Rh Rh Rh Rh Rh Rh Rh Rh Rh Rh Rh Rh Rh Rh Rh Rh Rh Rh Rh Rh Rh Rh Rh Rh Rh Rh Rh Rh Rh Rh Rh Rh Rh Rh Rh Rh Rh Rh Rh Rh Rh Rh Rh Rh Rh Rh Rh Rh Rh Rh Rh Rh Rh Rh Rh Rh Rh Rh Rh Rh Rh Rh Rh Rh Rh Rh Rh Rh Rh Rh Rh Rh Rh Rh Rh Rh Rh C", "lowest_form_A": [[-1.9, 8.8, 0.58], [-3.8, 6.89, 0.99], [-1.9, 11.11, 1.77], [-1.9, 8.11, 21.77], [-3.8, 9.9, 22.55], [-1.9, 11.8, 22.96], [1.9, 2.79, 0.58], [0.0, 0.88, 0.99], [1.9, 5.11, 1.77], [1.9, 2.1, 21.77], [0.0, 3.89, 22.55], [1.9, 5.79, 22.96], [1.9, 8.8, 0.58], [0.0, 6.89, 0.99], [1.9, 11.11, 1.77], [1.9, 8.11, 21.77], [0.0, 9.9, 22.55], [1.9, 11.8, 22.96], [5.7, 8.8, 0.58], [3.8, 6.89, 0.99], [5.7, 11.11, 1.77], [5.7, 8.11, 21.77], [3.8, 9.9, 22.55], [5.7, 11.8, 22.96], [-3.8, 9.31, 2.26], [-1.9, 7.51, 2.84], [-3.8, 11.7, 3.48], [-1.9, 9.9, 4.1], [-3.8, 8.1, 4.68], [-1.9, 6.31, 5.25], [-3.8, 10.5, 5.87], [-1.9, 8.7, 6.49], [-3.81, 6.9, 7.06], [-1.89, 11.11, 7.64], [-3.8, 9.31, 8.26], [-1.92, 7.51, 8.87], [-3.8, 11.71, 9.46], [-1.92, 9.9, 9.99], [-3.81, 8.11, 10.76], [-1.99, 6.19, 11.21], [-1.94, 9.26, 12.37], [-3.8, 11.14, 12.82], [-1.94, 6.94, 13.58], [-3.82, 8.73, 14.07], [-1.9, 10.52, 14.65], [-3.82, 6.33, 15.28], [-1.9, 8.14, 15.9], [-3.8, 9.93, 16.48], [-1.9, 11.71, 17.05], [-3.8, 7.52, 17.67], [-1.9, 9.33, 18.29], [-3.8, 11.12, 18.86], [-1.9, 6.9, 19.44], [-3.8, 8.71, 20.07], [-1.9, 10.52, 20.7], [-3.8, 6.31, 21.28], [0.0, 3.3, 2.26], [1.9, 1.5, 2.85], [-0.0, 5.69, 3.48], [1.9, 3.89, 4.1], [0.0, 2.09, 4.68], [1.9, 0.3, 5.25], [-0.0, 4.49, 5.88], [1.9, 2.68, 6.49], [-0.0, 0.89, 7.08], [1.9, 5.11, 7.64], [-0.0, 3.27, 8.28], [1.89, 1.47, 8.91], [-0.0, 5.66, 9.39], [1.92, 3.86, 9.98], [-0.0, 2.09, 10.79], [1.92, 0.19, 11.19], [1.9, 3.22, 12.35], [-0.0, 5.14, 12.84], [1.89, 0.91, 13.54], [-0.0, 2.68, 14.06], [1.89, 4.51, 14.64], [-0.0, 0.3, 15.27], [1.89, 2.12, 15.9], [-0.0, 3.92, 16.47], [1.9, 5.71, 17.05], [-0.0, 1.5, 17.67], [1.9, 3.32, 18.29], [-0.0, 5.11, 18.86], [1.9, 0.89, 19.44], [-0.0, 2.7, 20.06], [1.9, 4.51, 20.69], [0.0, 0.3, 21.28], [0.0, 9.31, 2.26], [1.9, 7.51, 2.84], [-0.0, 11.7, 3.48], [1.9, 9.9, 4.1], [0.0, 8.1, 4.66], [1.9, 6.31, 5.25], [-0.0, 10.51, 5.87], [1.9, 8.7, 6.49], [-0.0, 6.92, 7.06], [1.89, 11.11, 7.64], [-0.0, 9.31, 8.28], [1.91, 7.51, 8.87], [-0.0, 11.7, 9.51], [1.92, 9.9, 9.99], [-0.0, 8.24, 10.85], [1.98, 6.19, 11.21], [1.94, 9.26, 12.37], [-0.01, 11.14, 12.76], [1.94, 6.94, 13.58], [-0.0, 8.74, 14.04], [1.89, 10.52, 14.64], [-0.0, 6.35, 15.27], [1.9, 8.14, 15.9], [-0.0, 9.93, 16.47], [1.9, 11.72, 17.05], [-0.0, 7.52, 17.67], [1.9, 9.33, 18.29], [-0.0, 11.12, 18.87], [1.9, 6.9, 19.44], [-0.0, 8.71, 20.07], [1.9, 10.52, 20.7], [0.0, 6.3, 21.28], [3.8, 9.31, 2.26], [5.7, 7.51, 2.85], [3.8, 11.7, 3.48], [5.7, 9.9, 4.1], [3.8, 8.1, 4.68], [5.7, 6.31, 5.25], [3.8, 10.5, 5.87], [5.7, 8.69, 6.49], [3.8, 6.9, 7.06], [5.69, 11.12, 7.64], [3.8, 9.31, 8.26], [5.7, 7.48, 8.91], [3.79, 11.71, 9.46], [5.68, 9.87, 9.98], [3.8, 8.11, 10.76], [5.68, 6.2, 11.19], [5.69, 9.23, 12.35], [3.79, 11.14, 12.82], [5.7, 6.92, 13.54], [3.81, 8.73, 14.07], [5.71, 10.52, 14.64], [3.81, 6.33, 15.28], [5.71, 8.13, 15.9], [3.8, 9.93, 16.48], [5.7, 11.72, 17.05], [3.8, 7.52, 17.67], [5.7, 9.32, 18.29], [3.8, 11.12, 18.86], [5.7, 6.9, 19.44], [3.8, 8.71, 20.07], [5.7, 10.52, 20.69], [3.8, 6.31, 21.28], [-0.0, 6.33, 11.26]], "top_of_the_easiest_route_A": [[-1.9, 8.8, 0.58], [-3.8, 6.89, 0.99], [-1.9, 11.11, 1.77], [-1.9, 8.11, 21.77], [-3.8, 9.9, 22.55], [-1.9, 11.8, 22.96], [1.9, 2.79, 0.58], [0.0, 0.88, 0.99], [1.9, 5.11, 1.77], [1.9, 2.1, 21.77], [0.0, 3.89, 22.55], [1.9, 5.79, 22.96], [1.9, 8.8, 0.58], [0.0, 6.89, 0.99], [1.9, 11.11, 1.77], [1.9, 8.11, 21.77], [0.0, 9.9, 22.55], [1.9, 11.8, 22.96], [5.7, 8.8, 0.58], [3.8, 6.89, 0.99], [5.7, 11.11, 1.77], [5.7, 8.11, 21.77], [3.8, 9.9, 22.55], [5.7, 11.8, 22.96], [-3.8, 9.31, 2.26], [-1.9, 7.51, 2.85], [-3.8, 11.7, 3.47], [-1.9, 9.9, 4.1], [-3.81, 8.1, 4.68], [-1.91, 6.31, 5.25], [-3.8, 10.51, 5.87], [-1.9, 8.69, 6.49], [-3.81, 6.9, 7.07], [-1.91, 11.11, 7.64], [-3.8, 9.31, 8.26], [-1.91, 7.49, 8.91], [-3.8, 11.71, 9.48], [-1.91, 9.89, 9.99], [-3.8, 8.12, 10.75], [-1.93, 6.21, 11.18], [-1.91, 9.22, 12.36], [-3.75, 11.17, 12.8], [-1.91, 6.92, 13.55], [-3.78, 8.75, 14.08], [-1.9, 10.52, 14.64], [-3.76, 6.32, 15.3], [-1.9, 8.13, 15.9], [-3.8, 9.93, 16.48], [-1.91, 11.72, 17.05], [-3.8, 7.51, 17.67], [-1.9, 9.32, 18.29], [-3.8, 11.12, 18.87], [-1.9, 6.9, 19.44], [-3.8, 8.7, 20.07], [-1.9, 10.52, 20.69], [-3.8, 6.31, 21.28], [-0.0, 3.3, 2.26], [1.9, 1.5, 2.85], [-0.0, 5.7, 3.47], [1.9, 3.88, 4.1], [-0.0, 2.09, 4.68], [1.9, 0.3, 5.25], [-0.01, 4.51, 5.85], [1.89, 2.69, 6.49], [-0.01, 0.9, 7.07], [1.89, 5.11, 7.63], [-0.02, 3.32, 8.25], [1.89, 1.49, 8.88], [-0.01, 5.7, 9.5], [1.92, 3.9, 9.93], [-0.11, 2.14, 10.7], [1.94, 0.13, 11.21], [1.9, 3.36, 12.33], [-0.04, 5.18, 12.78], [1.92, 0.88, 13.63], [-0.02, 2.71, 14.03], [1.9, 4.53, 14.66], [-0.02, 0.31, 15.29], [1.91, 2.12, 15.91], [0.01, 3.91, 16.47], [1.9, 5.71, 17.05], [0.0, 1.5, 17.67], [1.9, 3.31, 18.3], [0.0, 5.11, 18.87], [1.9, 0.89, 19.44], [0.0, 2.7, 20.07], [1.9, 4.51, 20.7], [0.0, 0.3, 21.28], [-0.0, 9.31, 2.26], [1.9, 7.51, 2.84], [-0.0, 11.7, 3.48], [1.9, 9.9, 4.1], [-0.0, 8.1, 4.67], [1.9, 6.31, 5.24], [-0.01, 10.5, 5.87], [1.89, 8.69, 6.49], [-0.01, 6.9, 7.07], [1.89, 11.11, 7.65], [-0.01, 9.3, 8.28], [1.89, 7.47, 8.91], [-0.02, 11.68, 9.47], [1.89, 9.87, 9.97], [0.0, 8.1, 10.79], [1.9, 6.18, 11.19], [1.9, 9.25, 12.35], [-0.04, 11.1, 12.79], [1.9, 6.92, 13.54], [0.0, 8.72, 14.04], [1.9, 10.51, 14.65], [0.0, 6.33, 15.26], [1.9, 8.13, 15.89], [0.0, 9.92, 16.47], [1.9, 11.72, 17.05], [0.0, 7.52, 17.67], [1.9, 9.32, 18.29], [0.0, 11.11, 18.86], [1.9, 6.9, 19.44], [0.0, 8.71, 20.07], [1.9, 10.52, 20.69], [0.0, 6.3, 21.28], [3.8, 9.31, 2.26], [5.7, 7.51, 2.85], [3.8, 11.7, 3.48], [5.7, 9.9, 4.1], [3.8, 8.1, 4.67], [5.7, 6.31, 5.25], [3.79, 10.51, 5.87], [5.69, 8.7, 6.49], [3.79, 6.9, 7.06], [5.69, 11.12, 7.64], [3.78, 9.31, 8.26], [5.67, 7.49, 8.88], [3.78, 11.71, 9.47], [5.67, 9.91, 9.98], [3.78, 8.1, 10.77], [5.69, 6.2, 11.18], [5.65, 9.25, 12.35], [3.82, 11.14, 12.82], [5.68, 6.93, 13.54], [3.79, 8.73, 14.06], [5.71, 10.52, 14.64], [3.8, 6.33, 15.27], [5.71, 8.13, 15.89], [3.81, 9.92, 16.47], [5.73, 11.71, 17.06], [3.8, 7.52, 17.67], [5.71, 9.32, 18.29], [3.81, 11.11, 18.86], [5.7, 6.9, 19.44], [3.8, 8.7, 20.07], [5.7, 10.52, 20.7], [3.8, 6.31, 21.28], [0.96, 1.66, 12.18]]}, "run_times": ["search for forms and paths on the learned potential PET-MAD, 17 runs (108 to 153 atoms): 1 to 1,020 s each on 8 vCPUs (AMD EPYC, AMD EPYC 9755, Intel Xeon).", "search for forms and paths on the learned potential PET-MAD, 2 runs (152 to 153 atoms): 29 to 3,013 s each on 16 vCPUs (AMD EPYC, AMD EPYC 9755).", "r²SCAN relaxations of forms, paths and saddles in the DFT code, 27 runs (108 to 153 atoms): 183 to 6,858 s each on 8 vCPUs (AMD EPYC, Intel Xeon).", "force constants on the learned potential PET-MAD, from which DFT's optimiser starts, 2 runs (152 atoms): 53 to 65 s each on 8 vCPUs (AMD EPYC 9755).", "r²SCAN relaxations of forms, paths and saddles in the DFT code, 2 runs (152 atoms): 14 to 15 s each on one H100.", "r²SCAN single point, with a search for lower electronic states, in the DFT code, 11 runs (152 to 153 atoms): 42 to 46 s each on one H100.", "r²SCAN single point, with a search for lower electronic states, in the DFT code, 5 runs (108 to 152 atoms): 342 to 1,246 s each on 16 vCPUs (AMD EPYC, Intel Xeon, Intel Xeon Platinum 8375C).", "PBEsol stresses of the perfect crystal, for its lattice, in the DFT code (1 atoms): 6 s on 16 vCPUs (AMD EPYC).", "PBEsol single point, with a search for lower electronic states, in the DFT code, 6 runs (152 to 153 atoms): 24 to 27 s each on one H100.", "RPBE stresses of the perfect crystal, for its lattice, in the DFT code (1 atoms): 5 s on 16 vCPUs (AMD EPYC).", "RPBE single point, with a search for lower electronic states, in the DFT code, 6 runs (152 to 153 atoms): 26 to 34 s each on one H100.", "r²SCAN single point, with a search for lower electronic states, in the DFT code, 2 runs (108 to 152 atoms): 39 to 40 s each on one H200.", "PBEsol single point, with a search for lower electronic states, in the DFT code, 4 runs (108 to 152 atoms): 207 to 878 s each on 16 vCPUs (AMD EPYC 9755, Intel Xeon, Intel Xeon 6975P-C).", "RPBE single point, with a search for lower electronic states, in the DFT code, 4 runs (108 to 152 atoms): 138 to 624 s each on 16 vCPUs (AMD EPYC, AMD EPYC 9R45).", "PBEsol single point, with a search for lower electronic states, in the DFT code (108 atoms): 25 s on one H200.", "RPBE single point, with a search for lower electronic states, in the DFT code (108 atoms): 25 s on one H200."]}